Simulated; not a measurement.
{"series": "Single impacts of Ar at 15 eV on W(110), along the normal, aimed at a point 0.1 Å from the highest atom", "what_changes": "the surface's ending or coverage, and with it the atoms at the aim", "about": "These values are gathered from the members' own records, and the series may have further members that aren't given here. A pair of members is compared in the methods that have both. The methods disagree on it if two put it in opposite orders, each by more than any stated margin, and it's otherwise too close to tell if one is within that margin. Signs are counted likewise. A percentage is null where the mean size is within the margin. Agreement between methods doesn't show that they're right.", "quantities": [{"quantity": "the share of its energy that the projectile takes away, in %", "methods_and_checks": ["Each value is from one trajectory of a neutral atom into a slab at rest, by Born–Oppenheimer dynamics in VASP in the functional that is named. It hasn't been checked against measurements. The periodic cells are small, which can change what leaves and the damage. Such cells were tested against much larger ones with Ar, on a learned potential. Where either cell lost an atom off its top, both lost as many in about 70%. The counts of broken bonds differed by 28% of their mean. Bonds are judged by distance."], "members": [{"member": "bare W(110), after adding 14.2 F per nm²", "note": "In r²SCAN: The Ar is reflected, and keeps 3.18 eV (21.2% of its energy). Nothing else leaves within 158 fs. No bond is left broken or new.", "r²SCAN": 21.2}, {"member": "bare W(110), after adding 14.2 O per nm²", "note": "In r²SCAN: The Ar is reflected, and keeps 4.05 eV (27.0% of its energy). Nothing else leaves within 333 fs. No bond is left broken or new.", "r²SCAN": 27.0}]}, {"quantity": "the projectile's greatest depth beneath the top layer of W atoms, in Å", "methods_and_checks": ["Each value is from one trajectory of a neutral atom into a slab at rest, by Born–Oppenheimer dynamics in VASP in the functional that is named. It hasn't been checked against measurements. That layer's height is the one above which the slab at rest has about one such atom per 30 Å²."], "members": [{"member": "bare W(110), after adding 14.2 F per nm²", "note": "Its highest W, which is bonded to 10 W and 3 F, lies 0.0 Å above that layer, and its highest atom of any kind 1.6 Å.", "r²SCAN": -2.6}, {"member": "bare W(110), after adding 14.2 O per nm²", "note": "Its highest W, which is bonded to 10 W and 3 O, lies 0.0 Å above that layer, and its highest atom of any kind 1.2 Å.", "r²SCAN": -2.13}]}, {"quantity": "the greatest kinetic energy of any of the slab's atoms, in eV", "methods_and_checks": ["Each value is from one trajectory of a neutral atom into a slab at rest, by Born–Oppenheimer dynamics in VASP in the functional that is named. It hasn't been checked against measurements."], "members": [{"member": "bare W(110), after adding 14.2 F per nm²", "r²SCAN": 4.63}, {"member": "bare W(110), after adding 14.2 O per nm²", "r²SCAN": 4.51}]}, {"quantity": "the potential energy at the step with the greatest force on the projectile, in eV", "methods_and_checks": ["Single points in VASP on structures from one r²SCAN trajectory for each member, counted from the slab at rest and the projectile far away. All the methods share those structures, and what an impact leaves is partly chance, so their agreement doesn't make a jump between members a trend. No such energy has been checked against a measurement."], "members": [{"member": "bare W(110), after adding 14.2 F per nm²", "r²SCAN": 6.45, "r²SCAN+rVV10": 6.29, "PBEsol": 6.07, "RPBE": 6.88}, {"member": "bare W(110), after adding 14.2 O per nm²", "r²SCAN": 7.61, "r²SCAN+rVV10": 7.41, "PBEsol": 7.11, "RPBE": 8.2}], "agreement": {"margin": 0.2, "all methods": {"on_each_member's_sign": {"agree": 2, "disagree": 0}, "on_each_pair's_order": {"agree": 1, "disagree": 0}}, "r²SCAN+rVV10 against r²SCAN": {"on_each_member's_sign": {"agree": 2, "disagree": 0}, "on_each_pair's_order": {"agree": 1, "disagree": 0}, "mean_difference": -0.18, "mean_absolute_difference_as_percent_of_the_mean_size": 2.6, "mean_absolute_difference_in_changes_between_members_as_percent_of_their_mean_size": 3.4}, "PBEsol against r²SCAN": {"on_each_member's_sign": {"agree": 2, "disagree": 0}, "on_each_pair's_order": {"agree": 1, "disagree": 0}, "mean_difference": -0.44, "mean_absolute_difference_as_percent_of_the_mean_size": 6.3, "mean_absolute_difference_in_changes_between_members_as_percent_of_their_mean_size": 10.3}, "RPBE against r²SCAN": {"on_each_member's_sign": {"agree": 2, "disagree": 0}, "on_each_pair's_order": {"agree": 1, "disagree": 0}, "mean_difference": 0.51, "mean_absolute_difference_as_percent_of_the_mean_size": 7.3, "mean_absolute_difference_in_changes_between_members_as_percent_of_their_mean_size": 13.8}}}]}